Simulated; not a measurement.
{"series": "Clusters of 6 atoms on monolayer MoSe₂", "what_changes": "the metal", "about": "These values are gathered from the members' own records, and the series may have further members that aren't given here. A pair of members is compared in the methods that have both. The methods disagree on it if two put it in opposite orders, each by more than any stated margin, and it's otherwise too close to tell if one is within that margin. Signs are counted likewise. A percentage is null where the mean size is within the margin. Agreement between methods doesn't show that they're right.", "quantities": [{"quantity": "heaped less flat, for the whole cluster (positive if flat is lower), in eV", "methods_and_checks": ["Slab DFT in our DFT code, on the lowest flat and heaped clusters that a search with learned potentials and DFT found. Each semilocal method relaxed those, and any hybrid's or VASP's values are single points. A positive binding is a gain. One that breaks or much stretches a bond of the slab counts as reacted, and is used only where no other was found, or where most clusters react. A cluster is heaped if an atom sits on top of others, or stands over 1.2 Å above one and clearly further from the slab, so an upright one counts. Any other is called flat, and can be tilted, puckered or even three-dimensional. Either may be a saddle. This method missed our own marks against measurements. In r²SCAN+rVV10, dimers' binding on metals had a median error of 47% (0.09 eV; always guessing the measured median gives 34%), too strong in 6 of 14, with the right sign in 10 of 11 changes over 0.1 eV. Lone atoms' binding, nearly all on metals, had a median error of 26% (0.53 eV; always guessing the measured median gives 15%), too strong in 21 of 26, with the right sign in 48 of 62 changes over 0.1 eV. Whether the flat cluster of six is the lower gave the observed wetting in 50 of 59 pairs, and wrongly said 'wets' in 9 and 'does not wet' in 0, while guessing that metals alone are wetted gets 50. No nitride, silica or passivated face was among these. The search can miss a form's lowest cluster, and the slab, its mesh or a sheet's cell can be too small. A search of twice the effort from another seed, on 25 random pairs whose surface mostly stays intact, ended over 0.1 eV lower for 8 of 129 structures and as much higher for 1 (by at most 1.2 eV, or 11% of that one's binding against free atoms). It found 6 forms that the first hadn't, and missed 3. With a denser mesh (and a metal one layer thicker) or a wider sheet, the binding per atom of 12 clusters of four against free atoms moved by at most 0.09 eV (2%). Heaped less flat moved by at most 0.11 eV (10% of its mean size), but for one case whose new search missed the lowest heap, by 2.0 eV."], "members": [{"member": "Ag", "note": "Its flat form's atoms differ in height by 1.1 Å, so that form isn't a level layer. Its own record lists doubts.", "r²SCAN+rVV10": -0.28, "PBEsol": -0.29, "rev-vdW-DF2": -0.17, "HSE06+D3(BJ)": -0.23}, {"member": "Al", "r²SCAN+rVV10": -0.88, "PBEsol": -1.15, "rev-vdW-DF2": -0.74, "HSE06+D3(BJ)": -0.7}, {"member": "Au", "note": "Its flat form's atoms differ in height by 1.0 Å, so that form isn't a level layer. Its own record lists doubts.", "r²SCAN+rVV10": 0.0, "PBEsol": -0.14, "rev-vdW-DF2": -0.04, "HSE06+D3(BJ)": 0.36}, {"member": "Bi", "note": "Its flat form's atoms differ in height by 1.2 Å, so that form isn't a level layer. Its own record lists doubts.", "r²SCAN+rVV10": -2.07, "rev-vdW-DF2": -1.84, "HSE06+D3(BJ)": -2.1}, {"member": "Co", "note": "Its flat form's atoms differ in height by 1.4 Å, so that form isn't a level layer. Its own record lists doubts.", "r²SCAN+rVV10": -0.75, "HSE06+D3(BJ)": -0.1}, {"member": "Cu", "r²SCAN+rVV10": -0.23, "PBEsol": -0.27, "rev-vdW-DF2": -0.15, "HSE06+D3(BJ)": -0.17}, {"member": "Fe", "note": "Its flat form's atoms differ in height by 1.1 Å, so that form isn't a level layer. A reacted structure lies 1.8 eV lower in r²SCAN+rVV10. Its own record lists doubts.", "r²SCAN+rVV10": -1.58, "PBEsol": -1.79, "rev-vdW-DF2": -1.84, "HSE06+D3(BJ)": -0.48}, {"member": "In", "note": "Its own record lists doubts.", "r²SCAN+rVV10": 0.03, "PBEsol": -0.25, "rev-vdW-DF2": -0.09, "HSE06+D3(BJ)": 0.31}, {"member": "Ir", "note": "Its own record lists doubts.", "r²SCAN+rVV10": -1.5, "PBEsol": -1.47, "rev-vdW-DF2": -1.3, "HSE06+D3(BJ)": -1.43}, {"member": "Mg", "note": "A reacted structure lies 2.0 eV lower in r²SCAN+rVV10. Its own record lists doubts.", "r²SCAN+rVV10": 0.0, "PBEsol": 0.18, "rev-vdW-DF2": 0.27, "HSE06+D3(BJ)": 0.29}, {"member": "Mn", "note": "Its flat form's atoms differ in height by 0.9 Å, so that form isn't a level layer. Its own record lists doubts.", "r²SCAN+rVV10": -0.64, "PBEsol": -1.14, "rev-vdW-DF2": -0.99, "HSE06+D3(BJ)": -0.3}, {"member": "Mo", "note": "A reacted structure lies 2.6 eV lower in r²SCAN+rVV10. In PBEsol and rev-vdW-DF2 its lone adatom is another, from a wider search. Its own record lists doubts.", "r²SCAN+rVV10": -2.12, "PBEsol": -2.49, "rev-vdW-DF2": -2.04, "HSE06+D3(BJ)": -1.33}, {"member": "Nb", "note": "Its own record lists doubts.", "r²SCAN+rVV10": -2.57, "PBEsol": -2.62, "rev-vdW-DF2": -2.36, "HSE06+D3(BJ)": -2.41}, {"member": "Ni", "note": "Its flat form's atoms differ in height by 1.1 Å, so that form isn't a level layer. Its own record lists doubts.", "r²SCAN+rVV10": -1.04, "PBEsol": -0.39, "rev-vdW-DF2": -0.61, "HSE06+D3(BJ)": -1.12}, {"member": "Pd", "note": "Its own record lists doubts.", "r²SCAN+rVV10": -0.04, "PBEsol": 0.01, "rev-vdW-DF2": -0.04, "HSE06+D3(BJ)": 0.08}, {"member": "Pt", "note": "Its own record lists doubts.", "r²SCAN+rVV10": -1.2, "PBEsol": -1.05, "rev-vdW-DF2": -1.01, "HSE06+D3(BJ)": -1.08}, {"member": "Re", "note": "Its own record lists doubts.", "r²SCAN+rVV10": -3.22, "rev-vdW-DF2": -2.87, "HSE06+D3(BJ)": -2.9}, {"member": "Rh", "note": "Its flat form's atoms differ in height by 0.9 Å, so that form isn't a level layer. Its own record lists doubts.", "r²SCAN+rVV10": -0.97, "PBEsol": -0.81, "rev-vdW-DF2": -1.04, "HSE06+D3(BJ)": -0.53}, {"member": "Ru", "note": "Its own record lists doubts.", "r²SCAN+rVV10": -2.41, "PBEsol": -2.02, "HSE06+D3(BJ)": -2.33}, {"member": "Sb", "note": "Its flat form's atoms differ in height by 1.1 Å, so that form isn't a level layer. In PBEsol its lone adatom is another, from a wider search. Its own record lists doubts.", "r²SCAN+rVV10": -1.88, "PBEsol": -1.83, "HSE06+D3(BJ)": -1.81}, {"member": "Sn", "note": "Its own record lists doubts.", "r²SCAN+rVV10": -1.3, "PBEsol": -1.5, "rev-vdW-DF2": -1.25, "HSE06+D3(BJ)": -0.85}, {"member": "Ta", "note": "Its flat form's atoms differ in height by 1.0 Å, so that form isn't a level layer. A reacted structure lies 1.9 eV lower in r²SCAN+rVV10. Its own record lists doubts.", "r²SCAN+rVV10": -3.88, "PBEsol": -3.97, "HSE06+D3(BJ)": -3.49}, {"member": "Ti", "note": "A reacted structure lies 3.2 eV lower in r²SCAN+rVV10. Its own record lists doubts.", "r²SCAN+rVV10": -0.81, "PBEsol": -1.02, "rev-vdW-DF2": -1.27, "HSE06+D3(BJ)": -0.36}, {"member": "W", "note": "Its own record lists doubts.", "r²SCAN+rVV10": -3.02, "PBEsol": -3.27, "rev-vdW-DF2": -2.78, "HSE06+D3(BJ)": -2.54}, {"member": "Zn", "note": "Its own record lists doubts.", "r²SCAN+rVV10": 0.28, "PBEsol": 0.27, "rev-vdW-DF2": 0.24, "HSE06+D3(BJ)": 0.45}]}, {"quantity": "binding per atom, against lone adatoms, in eV", "methods_and_checks": ["Slab DFT in our DFT code, on the lowest flat and heaped clusters that a search with learned potentials and DFT found. Each semilocal method relaxed those, and any hybrid's or VASP's values are single points. A positive binding is a gain. One that breaks or much stretches a bond of the slab counts as reacted, and is used only where no other was found, or where most clusters react. A cluster is heaped if an atom sits on top of others, or stands over 1.2 Å above one and clearly further from the slab, so an upright one counts. Any other is called flat, and can be tilted, puckered or even three-dimensional. Either may be a saddle. This method missed our own marks against measurements. In r²SCAN+rVV10, dimers' binding on metals had a median error of 47% (0.09 eV; always guessing the measured median gives 34%), too strong in 6 of 14, with the right sign in 10 of 11 changes over 0.1 eV. Lone atoms' binding, nearly all on metals, had a median error of 26% (0.53 eV; always guessing the measured median gives 15%), too strong in 21 of 26, with the right sign in 48 of 62 changes over 0.1 eV. Whether the flat cluster of six is the lower gave the observed wetting in 50 of 59 pairs, and wrongly said 'wets' in 9 and 'does not wet' in 0, while guessing that metals alone are wetted gets 50. No nitride, silica or passivated face was among these. The search can miss a form's lowest cluster, and the slab, its mesh or a sheet's cell can be too small. A search of twice the effort from another seed, on 25 random pairs whose surface mostly stays intact, ended over 0.1 eV lower for 8 of 129 structures and as much higher for 1 (by at most 1.2 eV, or 11% of that one's binding against free atoms). It found 6 forms that the first hadn't, and missed 3. With a denser mesh (and a metal one layer thicker) or a wider sheet, the binding per atom of 12 clusters of four against free atoms moved by at most 0.09 eV (2%). Heaped less flat moved by at most 0.11 eV (10% of its mean size), but for one case whose new search missed the lowest heap, by 2.0 eV."], "members": [{"member": "Ag", "note": "Its flat form's atoms differ in height by 1.1 Å, so that form isn't a level layer. Its own record lists doubts.", "r²SCAN+rVV10": 1.12, "PBEsol": 1.12, "rev-vdW-DF2": 1.04, "HSE06+D3(BJ)": 1.01}, {"member": "Al", "r²SCAN+rVV10": 0.99, "PBEsol": 0.98, "rev-vdW-DF2": 0.84, "HSE06+D3(BJ)": 0.75}, {"member": "Au", "note": "Its flat form's atoms differ in height by 1.0 Å, so that form isn't a level layer. Its own record lists doubts.", "r²SCAN+rVV10": 1.46, "PBEsol": 1.41, "rev-vdW-DF2": 1.31, "HSE06+D3(BJ)": 1.34}, {"member": "Bi", "note": "Its flat form's atoms differ in height by 1.2 Å, so that form isn't a level layer. Its own record lists doubts.", "r²SCAN+rVV10": 1.77, "PBEsol": 2.11, "rev-vdW-DF2": 1.97, "HSE06+D3(BJ)": 1.8}, {"member": "Co", "note": "Its flat form's atoms differ in height by 1.4 Å, so that form isn't a level layer. Its own record lists doubts.", "r²SCAN+rVV10": 0.86, "PBEsol": 0.8, "rev-vdW-DF2": 0.84, "HSE06+D3(BJ)": 0.85}, {"member": "Cu", "r²SCAN+rVV10": 1.0, "PBEsol": 1.01, "rev-vdW-DF2": 1.04, "HSE06+D3(BJ)": 0.9}, {"member": "Fe", "note": "Its flat form's atoms differ in height by 1.1 Å, so that form isn't a level layer. A reacted structure lies 1.8 eV lower in r²SCAN+rVV10. Its own record lists doubts.", "r²SCAN+rVV10": 1.17, "PBEsol": 1.2, "rev-vdW-DF2": 1.23, "HSE06+D3(BJ)": 1.07}, {"member": "In", "note": "Its own record lists doubts.", "r²SCAN+rVV10": 0.63, "PBEsol": 0.72, "rev-vdW-DF2": 0.59, "HSE06+D3(BJ)": 0.43}, {"member": "Ir", "note": "Its own record lists doubts.", "r²SCAN+rVV10": 1.81, "PBEsol": 1.71, "rev-vdW-DF2": 1.81, "HSE06+D3(BJ)": 1.47}, {"member": "Mg", "note": "A reacted structure lies 2.0 eV lower in r²SCAN+rVV10. Its own record lists doubts.", "r²SCAN+rVV10": 0.46, "PBEsol": 0.45, "rev-vdW-DF2": 0.32, "HSE06+D3(BJ)": 0.48}, {"member": "Mn", "note": "Its flat form's atoms differ in height by 0.9 Å, so that form isn't a level layer. Its own record lists doubts.", "r²SCAN+rVV10": 0.89, "HSE06+D3(BJ)": 0.66}, {"member": "Mo", "note": "A reacted structure lies 2.6 eV lower in r²SCAN+rVV10. In PBEsol and rev-vdW-DF2 its lone adatom is another, from a wider search. Its own record lists doubts.", "r²SCAN+rVV10": 2.28, "PBEsol": 3.01, "rev-vdW-DF2": 2.94, "HSE06+D3(BJ)": 1.92}, {"member": "Nb", "note": "Its own record lists doubts.", "r²SCAN+rVV10": 2.25, "HSE06+D3(BJ)": 2.05}, {"member": "Ni", "note": "Its flat form's atoms differ in height by 1.1 Å, so that form isn't a level layer. Its own record lists doubts.", "r²SCAN+rVV10": 0.23, "PBEsol": 0.08, "rev-vdW-DF2": 0.16, "HSE06+D3(BJ)": 0.27}, {"member": "Pd", "note": "Its own record lists doubts.", "r²SCAN+rVV10": 0.35, "PBEsol": 0.31, "rev-vdW-DF2": 0.35, "HSE06+D3(BJ)": 0.23}, {"member": "Pt", "note": "Its own record lists doubts.", "r²SCAN+rVV10": 1.09, "PBEsol": 0.93, "rev-vdW-DF2": 1.04, "HSE06+D3(BJ)": 0.79}, {"member": "Re", "note": "Its own record lists doubts.", "r²SCAN+rVV10": 3.38, "PBEsol": 3.61, "rev-vdW-DF2": 3.55, "HSE06+D3(BJ)": 3.05}, {"member": "Rh", "note": "Its flat form's atoms differ in height by 0.9 Å, so that form isn't a level layer. Its own record lists doubts.", "r²SCAN+rVV10": 0.97, "PBEsol": 0.98, "rev-vdW-DF2": 1.02, "HSE06+D3(BJ)": 0.73}, {"member": "Ru", "note": "Its own record lists doubts.", "r²SCAN+rVV10": 1.47, "PBEsol": 1.59, "rev-vdW-DF2": 1.6, "HSE06+D3(BJ)": 1.11}, {"member": "Sb", "note": "Its flat form's atoms differ in height by 1.1 Å, so that form isn't a level layer. In PBEsol its lone adatom is another, from a wider search. Its own record lists doubts.", "r²SCAN+rVV10": 2.1, "PBEsol": 2.33, "rev-vdW-DF2": 2.2, "HSE06+D3(BJ)": 2.07}, {"member": "Sn", "note": "Its own record lists doubts.", "r²SCAN+rVV10": 1.68, "PBEsol": 1.85, "rev-vdW-DF2": 1.66, "HSE06+D3(BJ)": 1.55}, {"member": "Ta", "note": "Its flat form's atoms differ in height by 1.0 Å, so that form isn't a level layer. A reacted structure lies 1.9 eV lower in r²SCAN+rVV10. Its own record lists doubts.", "r²SCAN+rVV10": 3.03, "HSE06+D3(BJ)": 2.94}, {"member": "Ti", "note": "A reacted structure lies 3.2 eV lower in r²SCAN+rVV10. Its own record lists doubts.", "r²SCAN+rVV10": 1.2, "HSE06+D3(BJ)": 0.95}, {"member": "W", "note": "Its own record lists doubts.", "r²SCAN+rVV10": 3.36, "HSE06+D3(BJ)": 3.11}, {"member": "Zn", "note": "Its own record lists doubts.", "r²SCAN+rVV10": 0.42, "PBEsol": 0.42, "rev-vdW-DF2": 0.21, "HSE06+D3(BJ)": 0.18}]}, {"quantity": "energy per atom over the bulk metal, in eV", "methods_and_checks": ["Slab DFT in our DFT code, on the lowest flat and heaped clusters that a search with learned potentials and DFT found. Each semilocal method relaxed those, and any hybrid's or VASP's values are single points. A positive binding is a gain. One that breaks or much stretches a bond of the slab counts as reacted, and is used only where no other was found, or where most clusters react. A cluster is heaped if an atom sits on top of others, or stands over 1.2 Å above one and clearly further from the slab, so an upright one counts. Any other is called flat, and can be tilted, puckered or even three-dimensional. Either may be a saddle. This method missed our own marks against measurements. In r²SCAN+rVV10, dimers' binding on metals had a median error of 47% (0.09 eV; always guessing the measured median gives 34%), too strong in 6 of 14, with the right sign in 10 of 11 changes over 0.1 eV. Lone atoms' binding, nearly all on metals, had a median error of 26% (0.53 eV; always guessing the measured median gives 15%), too strong in 21 of 26, with the right sign in 48 of 62 changes over 0.1 eV. Whether the flat cluster of six is the lower gave the observed wetting in 50 of 59 pairs, and wrongly said 'wets' in 9 and 'does not wet' in 0, while guessing that metals alone are wetted gets 50. No nitride, silica or passivated face was among these. The search can miss a form's lowest cluster, and the slab, its mesh or a sheet's cell can be too small. A search of twice the effort from another seed, on 25 random pairs whose surface mostly stays intact, ended over 0.1 eV lower for 8 of 129 structures and as much higher for 1 (by at most 1.2 eV, or 11% of that one's binding against free atoms). It found 6 forms that the first hadn't, and missed 3. With a denser mesh (and a metal one layer thicker) or a wider sheet, the binding per atom of 12 clusters of four against free atoms moved by at most 0.09 eV (2%). Heaped less flat moved by at most 0.11 eV (10% of its mean size), but for one case whose new search missed the lowest heap, by 2.0 eV."], "members": [{"member": "Ag", "note": "Its flat form's atoms differ in height by 1.1 Å, so that form isn't a level layer. Its own record lists doubts.", "r²SCAN+rVV10": 1.2, "PBEsol": 1.15, "rev-vdW-DF2": 1.03}, {"member": "Al", "r²SCAN+rVV10": 1.36, "PBEsol": 1.28, "rev-vdW-DF2": 1.14}, {"member": "Au", "note": "Its flat form's atoms differ in height by 1.0 Å, so that form isn't a level layer. Its own record lists doubts.", "r²SCAN+rVV10": 1.32, "PBEsol": 1.22, "rev-vdW-DF2": 1.11}, {"member": "Co", "note": "Its flat form's atoms differ in height by 1.4 Å, so that form isn't a level layer. Its own record lists doubts.", "r²SCAN+rVV10": 2.04, "PBEsol": 2.08, "rev-vdW-DF2": 2.0}, {"member": "Cu", "r²SCAN+rVV10": 1.52, "PBEsol": 1.44, "rev-vdW-DF2": 1.31}, {"member": "Fe", "note": "Its flat form's atoms differ in height by 1.1 Å, so that form isn't a level layer. A reacted structure lies 1.8 eV lower in r²SCAN+rVV10. Its own record lists doubts.", "r²SCAN+rVV10": 2.05, "PBEsol": 2.06, "rev-vdW-DF2": 1.95}, {"member": "Ir", "note": "Its own record lists doubts.", "r²SCAN+rVV10": 2.88, "PBEsol": 2.91, "rev-vdW-DF2": 2.75}, {"member": "Mg", "note": "A reacted structure lies 2.0 eV lower in r²SCAN+rVV10. Its own record lists doubts.", "r²SCAN+rVV10": 0.93, "PBEsol": 0.83, "rev-vdW-DF2": 0.7}, {"member": "Mo", "note": "A reacted structure lies 2.6 eV lower in r²SCAN+rVV10. In PBEsol and rev-vdW-DF2 its lone adatom is another, from a wider search. Its own record lists doubts.", "r²SCAN+rVV10": 2.74, "PBEsol": 2.66, "rev-vdW-DF2": 2.6}, {"member": "Nb", "note": "Its own record lists doubts.", "r²SCAN+rVV10": 2.34, "PBEsol": 2.32, "rev-vdW-DF2": 2.27}, {"member": "Ni", "note": "Its flat form's atoms differ in height by 1.1 Å, so that form isn't a level layer. Its own record lists doubts.", "r²SCAN+rVV10": 1.78, "PBEsol": 1.79, "rev-vdW-DF2": 1.71}, {"member": "Pd", "note": "Its own record lists doubts.", "PBEsol": 1.54, "rev-vdW-DF2": 1.51}, {"member": "Pt", "note": "Its own record lists doubts.", "r²SCAN+rVV10": 2.05, "PBEsol": 2.05, "rev-vdW-DF2": 1.92}, {"member": "Re", "note": "Its own record lists doubts.", "r²SCAN+rVV10": 3.29, "PBEsol": 3.24, "rev-vdW-DF2": 3.14}, {"member": "Rh", "note": "Its flat form's atoms differ in height by 0.9 Å, so that form isn't a level layer. Its own record lists doubts.", "r²SCAN+rVV10": 2.13, "PBEsol": 2.16, "rev-vdW-DF2": 2.09}, {"member": "Ru", "note": "Its own record lists doubts.", "r²SCAN+rVV10": 2.74, "PBEsol": 2.84, "rev-vdW-DF2": 2.76}, {"member": "Ta", "note": "Its flat form's atoms differ in height by 1.0 Å, so that form isn't a level layer. A reacted structure lies 1.9 eV lower in r²SCAN+rVV10. Its own record lists doubts.", "r²SCAN+rVV10": 2.77, "PBEsol": 2.66, "rev-vdW-DF2": 2.58}, {"member": "Ti", "note": "A reacted structure lies 3.2 eV lower in r²SCAN+rVV10. Its own record lists doubts.", "r²SCAN+rVV10": 1.71, "PBEsol": 1.71, "rev-vdW-DF2": 1.67}, {"member": "W", "note": "Its own record lists doubts.", "r²SCAN+rVV10": 3.42, "PBEsol": 3.25, "rev-vdW-DF2": 3.15}, {"member": "Zn", "note": "Its own record lists doubts.", "r²SCAN+rVV10": 1.07, "PBEsol": 0.99, "rev-vdW-DF2": 0.73}]}]}